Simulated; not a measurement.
{"film": "amorphous In–Ga–Zn oxide (In:Ga:Zn = 5:1:6)", "defect": "an added N₂ molecule", "series": "N₂ molecules in amorphous In–Ga–Zn oxide (In:Ga:Zn = 5:1:6), from site to site", "method": "Plane-wave PAW DFT in our DFT code, at the one k-point (¼, ¼, ¼) and at the film's own fixed lattice. r²SCAN found the structures, with the middle of a smooth cutoff at 330 eV in the searches and then at 540 eV. HSE06, DD-PBE0 and HISS are single points at those structures, at 510 eV. DD-PBE0 has 1/ε∞ = 0.256 of exact exchange, by the film's calculated ε∞, and HISS is a double range-separated hybrid. An even number of electrons was relaxed without spin, and then tested for a lower magnetic state in r²SCAN, but not in the hybrids. \"HSE06, relaxed\" is no single point, but has each structure converged again in HSE06. At each charge DFT relaxed starting structures about the site. Where a first round of those gave a form of the wanted sort, with an even number of electrons, a learned potential proposed more. The lowest form of that sort was taken, which needn't be the lowest in the cell. Where hops were searched, it then settled, step by step, into any lower minimum that it reaches with its charge kept, either over less than 0.2 eV or, if that minimum is no hop away, by a way no higher than its lowest hop. The film wasn't annealed about it. Only whole, neutral N₂ was searched. The first starts lay within about 3.5 Å of the chosen O, and were followed wherever they relaxed to. No dispersion correction was added, which would lower a molecule's energy in the film. Its turning and rattling are treated as harmonic vibrations, which is crude in a wide void. A hop moves the defect by over 1.5 Å, or changes which anions are bonded to each other. It keeps its charge all the way, and in r²SCAN has a barrier back of at least 0.15 eV. Ways on which the charge leaves for a band weren't aimed at, and don't count. A hop may only cross the void that it's in, and leaving that can take several times as much, so the lowest doesn't show how mobile it is. It starts beside its cell's widest void, so the barriers to leaving that are probably higher than those between narrower places. A hop's barrier is r²SCAN's highest saddle over the start, with no zero-point energy or correction for images. Where it has several, those within 0.1 eV of that one were tested too, and some lower ones, as where its prefactor is large. Its rate adds the waiting time over any of them that lengthens the wait by a quarter or more in some method. An untested one may still be the slowest. A rate is along that one way, and counts no time in any minimum but the start. A hop's end may fall further. A single hop may be undone, so these aren't the activation energies of diffusion. Climbing-image nudged elastic bands (NEBs) ran towards the likeliest neighbouring minima. A saddle was sought at each hump, and any that converged was relaxed down both sides, until saddles, or NEBs with no hump, joined the two ends, or a few rounds had run. The lowest hops found are given, with each sort of end in turn. Rates are from harmonic transition-state theory with quantum modes and no thermal expansion, times Skodje and Truhlar's tunnelling factor for a parabolic barrier. A prefactor is one saddle's rate divided by exp(−barrier/kT), so it includes the zero-point energy, which the barrier leaves out. Every method's rate has r²SCAN's prefactor, in which any other mode within 15 cm⁻¹ of zero counts as 15. The modes are the whole cell's, at the lower cutoff. Structures and charges are r²SCAN's. A way that was still unjoined after a few rounds of NEBs was dropped, unless those put it under every joined hop, in which case more were run. In, Ga and Zn count as bonded to O, F or N within 2.65, 2.35 and 2.5 Å, and to Cl within 0.35 more. Two anions are bonded within 2.1 Å, or 2.3 with Cl. A metal's count of O leaves out an added O₂. Its bond to O is broken or made if it passes that length by 0.15 Å on both sides.", "film's_making": "The film is modelled by 7 cubic, periodic and stoichiometric cells of 162 atoms, with no surface and no hydrogen of their own. A learned potential cooled each from a melt, at 10 K/ps from 1,900 to 700 K, at no pressure. 1 more of this film's cells was dropped for beginning to crystallise. r²SCAN relaxed the cells to zero pressure, though a cube keeps a shear stress of about 1 GPa, and aged them: it put a vacancy (neutral, and +2) or a proton at each O, or a hydride beside each metal atom, relaxed, undid that and relaxed again, and kept any form that was over 0.04 eV lower with no O–O or metal–metal bond. A wider search can still find lower ones. A sputtered or ALD film isn't made so, and its structure may differ.", "known_errors": "At 14 sites of seven such defects in two compositions, r²SCAN's search was repeated with about twice the starts and paths. Two, of F and Cl in an O's place, found lower starts and hadn't ended. Of the others' 14 lowest barriers, eight stayed within 0.05 eV, and six fell, by 3 to 23%, so a lower hop is often missed. Converged again in cells four times as large, in r²SCAN at the lower cutoff, 13 barriers moved by 0.06 eV (root mean square; 4% of their mean), and one of them by about 20%. Another, which moves 26 atoms, didn't converge there. At the same structures, 94 r²SCAN barriers, none of them O₂'s, differed in VASP by 0.05 eV (root mean square; 4% of their mean), and the oxide ion's by 9%. Against the RPA at the same structures, 131 barriers of F, Cl, N₂ and the oxide ion differed by 8% in r²SCAN, 4% in HSE06, 5% in DD-PBE0 and 14% in HISS (root mean squares, over their mean of 1.3 eV). These defects' prefactors weren't tested, and nor was the harmonic approximation.", "lab_check": "We know of no measured barrier or rate that is surely this defect's, so these values are unchecked.", "cell": {"atoms": "In30 Ga6 Zn36 O90", "side_Å": 12.75, "film's_density_g/cm³": 6.14}, "site": "cell 4, site 74, an O that was chosen beside its cell's widest void", "charges": [{"charge": "0", "start": {"it_is": "an N₂ molecule", "bonds": ["N–N at 1.099 Å"], "its_anions": [{"atom": "N", "its_metals_(and_how_many_O_each_has)": "none", "Bader_charge_e": -0.11}, {"atom": "N", "its_metals_(and_how_many_O_each_has)": "Zn at 2.32 Å (4 O)", "Bader_charge_e": -0.05}]}, "search": "12 relaxations at neighbouring places, 13 NEBs and 11 saddles, some of which may be the same", "hops": [{"hop": "N₂ moves to another place", "its_move_Å": 4.0, "saddles_on_the_way": 2, "film's_change": {"furthest_move": "N by 4.33 Å", "move_over_0.5_Å": "2 N, 5 O and 1 Zn", "bonds_broken": "2 Zn–O", "bonds_made": "1 In–O and 2 Zn–O"}, "saddle": {"its_unstable_mode_moves_most": "N", "bonds": ["N–N at 1.103 Å"], "its_anions": [{"atom": "N", "its_metals_(and_how_many_O_each_has)": "In at 2.50 Å (5 O)", "Bader_charge_e": -0.08}, {"atom": "N", "its_metals_(and_how_many_O_each_has)": "Zn at 2.40 Å (4 O)", "Bader_charge_e": -0.05}], "atoms_within_3.5_Å_of_the_moving_N_xyz": "N 0.00 0.00 0.00; N 0.68 -0.36 0.79; In 1.11 -1.17 -1.91; Zn -0.27 1.30 2.24; O -1.98 1.18 1.22; O -0.76 -2.03 -1.49; O 1.99 0.92 -1.65; Zn -0.96 -2.78 0.28; O 0.84 2.54 1.36; O -0.51 -0.43 3.07; O 2.50 -1.84 -0.60; Zn 0.84 2.47 -1.81; In 2.64 1.98 0.39; O 0.40 -3.09 1.52", "imaginary_wavenumber_cm⁻¹": 62}, "end": {"it_is": "an N₂ molecule", "bonds": ["N–N at 1.101 Å"], "its_anions": [{"atom": "N", "its_metals_(and_how_many_O_each_has)": "Zn at 2.25 Å (4 O)", "Bader_charge_e": -0.1}, {"atom": "N", "its_metals_(and_how_many_O_each_has)": "Zn at 2.32 Å (4 O), Zn at 2.41 Å (5 O)", "Bader_charge_e": -0.09}]}, "end_over_the_start_eV": {"r²SCAN": 1.21, "HSE06": 1.32, "DD-PBE0": 1.33, "HISS": 1.41, "HSE06, relaxed": 1.31}, "barrier_eV": {"r²SCAN": 1.45, "HSE06": 1.62, "DD-PBE0": 1.63, "HISS": 1.86, "HSE06, relaxed": 1.62}, "barrier's_range_across_methods": {"eV": 0.4, "percent_of_their_mean": 25}, "zero-point_change_eV": -0.05, "rates": {"100 °C": {"prefactor_THz": 46.0, "log10_of_the_rate_per_second": {"r²SCAN": -6.0, "HSE06": -8.2, "DD-PBE0": -8.3, "HISS": -11.4, "HSE06, relaxed": -8.2}, "range_in_decades": 5.5}, "250 °C": {"prefactor_THz": 38.0, "log10_of_the_rate_per_second": {"r²SCAN": -0.4, "HSE06": -2.0, "DD-PBE0": -2.1, "HISS": -4.3, "HSE06, relaxed": -2.0}, "range_in_decades": 3.9}, "400 °C": {"prefactor_THz": 35.0, "log10_of_the_rate_per_second": {"r²SCAN": 2.7, "HSE06": 1.4, "DD-PBE0": 1.4, "HISS": -0.4, "HSE06, relaxed": 1.4}, "range_in_decades": 3.0}}}], "barriers_of_the_other_hops_that_were_found,_in_r²SCAN_at_the_lower_cutoff_eV": [1.96, 3.26], "notes": ["r²SCAN's search also met a minimum 0.14 eV under the start, with the defect 7.4 Å away and 6 of the atoms moved by over 0.5 Å."]}], "note_on_the_runs": "A run of rough relaxations has up to four, with the time of all and the steps of the longest.", "run_times": ["rough r²SCAN relaxations of a search, in our DFT code, 3 runs (164 atoms): 549 to 1,277 s each on 4 vCPUs (AMD EPYC).", "rough r²SCAN bands, with their saddles and descents, in our DFT code, 13 runs (164 atoms): 402 to 5,331 s each on 4 vCPUs (AMD EPYC, Intel Xeon).", "r²SCAN saddle search and single point, in our DFT code (164 atoms): 309 s on 8 vCPUs (Intel Xeon).", "single points in HSE06, DD-PBE0, HISS, with the search for lower states, in our DFT code, 2 runs (164 atoms): 38 s each on one H100.", "HSE06 saddle search and single point, in our DFT code (164 atoms): 31 s on one H100.", "r²SCAN relaxation and single point, in our DFT code (164 atoms): 463 s on 8 vCPUs (Intel Xeon).", "HSE06 relaxation and single point, in our DFT code (164 atoms): 25 s on one H100.", "the whole cell's rough r²SCAN force constants, by finite differences, in our DFT code, 2 runs (164 atoms): 185 to 215 s each on one H100."]}